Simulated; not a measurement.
{"material": "I-42m Cu₂CdGeTe₄(001) on Pbam PbZrO₃(001)", "family": "junctions of semiconductors and insulators", "design": {"substrate": "PbZrO3", "film": "Cu2CdGeTe4", "fit": 1}, "method": "One abrupt interface between two stoichiometric slabs in vacuum, at 0 K, with the film strained to the substrate. Indices are on the axes of each space group's standard setting. Each crystal was relaxed beforehand in r²SCAN+rVV10 in VASP. The learned potential PET-MAD ranked its faces and endings, and with D3 chose the arrangement, and but for magnetic metals and some other magnets set the film's thinning and inner displacements and each slab's far face, which DFT holds as they are. r²SCAN+rVV10 in our DFT code (PAW, 480 eV, dipole correction) relaxed up to 6 Å on each side of the interface, and the same atoms of each slab alone, for up to three pairs of endings. The values are those of the pair with the highest work of separation less the cost of its two cuts, which is the potential's less what the bare slabs gain in DFT. Band edges are those of the unstrained bulk crystals in HSE06, plus any spin–orbit shift from r²SCAN in VASP, lined up by the atoms' potentials in each slab's middle, and followed to the interface along any field there.", "check_against_measurements": {"summary": "The valence offsets were compared with published measurements on 103 pairs, whatever face was measured, and the conduction offsets on 40, many of them derived from measured gaps. They were 0.91 and 0.93 eV off (root mean square). Half of the valence offsets were within 0.38 eV, but 19 missed by over 1 eV, and the worst by 3.9 eV. Sorted afterwards, those with a face that is said to be made neutral by a partly filled plane, or with a warning of a field, did no better than predicting no change, and those with a gap of over 6 eV were about 1.2 eV off. The work and the dipole are unchecked. About a fifth of the library was added after this comparison: most of its magnets, ordered alloys and semimetals, every crystal of over 24 atoms, and those with Pr, Nd or a noble gas.", "properties": {"valence offset": {"bar": "missed, with a mean error in a change of 0.92 eV, against a bar of 0.35 and 1.76 for predicting no change", "least_change_taken_as_resolved": "0.95 eV"}, "conduction offset": {"bar": "missed, with a mean error in a change of 0.70 eV, against a bar of 0.35 and 1.42 for predicting no change", "least_change_taken_as_resolved": "0.95 eV"}}}, "warnings": ["Spin–orbit coupling may close or invert Cu₂CdGeTe₄'s gap, which these edges don't allow for, so they may be out by a few tenths of an eV.", "Only those faces of PbZrO₃ that have small cells were tried, so it may have one of lower energy.", "Nothing tests how far the two crystals would react in time, or whether this interface could be grown. Other faces, endings or oxygen contents can give very different values."], "caution": "Some of these results are doubtful; see the notes after them.", "substrate": {"formula": "PbZrO3", "space_group": "Pbam", "lattice_lengths_A": [5.88, 11.804, 8.193], "face": "(001)", "cells_in_the_ending": 1, "outer_planes_before_relaxing": "O₄, Zr₄O₄ at 0.5 Å, Pb₄O₄ at 2.4 Å", "on_the_relaxed_bare_face": "each element's outermost atom lies at a depth of 0.0 Å for O, 0.4 Å for Zr and 2.2 Å for Pb", "hse06_gap_eV": 3.53, "r2scan_rvv10_gap_without_spin_orbit_coupling_eV": 3.12, "spin_orbit_coupling_included": true, "bare_ionisation_energy_eV": 5.81, "bare_electron_affinity_eV": 2.28}, "film": {"formula": "Cu2CdGeTe4", "space_group": "I-42m", "lattice_lengths_A": [6.153, 6.153, 11.938], "face": "(001)", "cells_in_the_ending": 1, "outer_planes_before_relaxing": "Cu, Te₂ at 1.3 Å, CdGe at 3.0 Å (the cut goes through a plane of Cu₂, and leaves it partly filled, with Cu)", "on_the_relaxed_bare_face": "each element's outermost atom lies at a depth of 0.0 Å for Cu, 0.1 Å for Te, 1.7 Å for Cd and 1.9 Å for Ge", "note": "The lattice lengths are the unstrained crystal's, and the bare levels the strained film's.", "hse06_gap_eV": 0.53, "r2scan_rvv10_gap_without_spin_orbit_coupling_eV": 0.16, "spin_orbit_coupling_included": true, "bare_ionisation_energy_eV": 4.73, "bare_electron_affinity_eV": 4.21}, "fit": "2 cells of Cu₂CdGeTe₄(001) on 1 of PbZrO₃(001), with [010] along [100], in 69.4 Å² and 184 atoms; the film is strained by −4.1% and −4.4% in the plane and +5.7% along its normal", "values": {"valence_offset_eV": 1.38, "conduction_offset_eV": -1.63, "work_of_separation_J_per_m2": 0.78, "shortest_distance_across_A": 1.92, "interface_dipole_eV": 0.3, "alignment": "straddling (type I), with the lower conduction edge in Cu₂CdGeTe₄ and the higher valence edge in Cu₂CdGeTe₄"}, "standard_errors": {"interface_dipole_eV": 0.02}, "definitions": {"valence_offset_eV": "The film's valence edge less the substrate's.", "conduction_offset_eV": "The film's conduction edge less the substrate's.", "work_of_separation_J_per_m2": "The energy to part the interface into two relaxed slabs, with the film still strained.", "shortest_distance_across_A": "The shortest distance between an atom of the substrate and one of the film.", "interface_dipole_eV": "How far joining raises the film's levels against the substrate's, from where a common vacuum level puts them.", "standard_errors": "Rough allowances for tied endings, a field in a slab, charge in r²SCAN's bands or a semimetal's gap on the k-mesh. They aren't statistical, and leave out the method's own error."}, "search": ["the learned potential PET-MAD, with D3's dispersion, relaxed 30 placings of 3 pairs of endings, and has a work of separation of 0.79 J/m² for this one", "PbZrO₃ ends, before relaxing and in one cell of its face, in O₄, Zr₄O₄ at 0.5 Å, Pb₄O₄ at 2.4 Å", "Cu₂CdGeTe₄ ends, before relaxing and in one cell of its face, in Cu, Te₂ at 1.3 Å, CdGe at 3.0 Å (the cut goes through a plane of Cu₂, and leaves it partly filled, with Cu)"], "other_endings": ["in the same DFT with PbZrO₃ ending in Zr₄O₄, O₄ at 0.5 Å, Pb₄O₄ at 2.3 Å, which ranks 0.00 J/m² behind: valence offset +1.39 eV, conduction offset −1.62 eV, dipole +0.34 eV and work of separation 0.78 J/m², with a bare ionisation energy of 5.78 eV for PbZrO₃ and Cu–O nearest across (its joined cell's furthest atom, of Cu, moved 0.48 Å; less sure, for a rearranged bare slab)", "in the same DFT with PbZrO₃ ending in Pb₄O₄, Zr₄O₄ at 1.9 Å, O₄ at 2.3 Å, which ranks 0.21 J/m² behind: valence offset +1.83 eV, conduction offset −1.18 eV, dipole +1.20 eV and work of separation 0.58 J/m², with a bare ionisation energy of 5.37 eV for PbZrO₃ and Cu–O nearest across (its joined cell's furthest atom, of Cu, moved 0.40 Å; less sure, for a rearranged bare slab)", "another pair of endings ties with the first, in this ranking or in the potential's alone, so its values could have come first"], "bonding": "shortest distance across 1.92 Å (Cu–O, the film's atom first); contacts within 1.17 times their covalent radii and 0.7 Å of both atoms' shortest: Cu–O 2.9 per nm² at 1.92–1.93 Å, Te–Zr 5.8 per nm² at 3.25–3.27 Å", "structure": {"cell_A": [[5.88, 0.0, 0.0], [0.0, 11.804, 0.0], [0.0, 0.0, 61.44]], "symbols": "Pb Pb Pb Pb O O O O O O O O Zr Zr Zr Zr O O O O Pb Pb Pb Pb O O O O O O O O Zr Zr Zr Zr O O O O Pb Pb Pb Pb O O O O O O O O Zr Zr Zr Zr O O O O Pb Pb Pb Pb O O O O O O O O Zr Zr Zr Zr O O O O Pb Pb Pb Pb O O O O O O O O Zr Zr Zr Zr O O O O Pb Pb Pb Pb O O O O O O O O Zr Zr Zr Zr O O O O Cu Te Te Cd Ge Te Te Cu Cu Te Te Cd Ge Te Te Cu Cu Te Te Cd Ge Te Te Cu Cu Te Te Cd Ge Te Te Cu Cu Te Te Cd Ge Te Te Cu Cu Te Te Cd Ge Te Te Cu Cu Te Te Cd Ge Te Te Cu Cu Te Te Cd Ge Te Te Cu", "substrate_atoms": 120, "positions_from_the_learned_potential_A": [[0.82, 1.59, 6.57], [4.79, 10.03, 6.91], [3.76, 4.32, 6.57], [1.85, 7.67, 6.91], [1.24, 9.85, 6.87], [4.61, 2.26, 7.04], [4.18, 7.85, 6.87], [1.67, 3.64, 7.03], [0.28, 0.32, 8.46], [3.23, 5.58, 8.47], [0.26, 6.09, 8.7], [3.19, 11.62, 8.7], [4.49, 7.27, 8.84], [1.43, 4.41, 8.97], [4.36, 1.49, 8.97], [1.54, 10.44, 8.84], [5.47, 9.19, 8.98], [0.03, 3.01, 9.48], [2.97, 2.89, 9.48], [2.53, 8.52, 8.98], [1.24, 1.54, 10.96], [4.63, 10.25, 10.97], [4.18, 4.36, 10.96], [1.69, 7.46, 10.97], [1.18, 10.56, 10.9], [4.71, 1.02, 10.98], [4.12, 7.15, 10.9], [1.77, 4.88, 10.98], [0.18, 2.82, 12.74], [5.7, 8.99, 12.74], [2.76, 8.72, 12.74], [3.12, 3.09, 12.74], [1.42, 4.43, 13.01], [4.46, 7.37, 13.01], [1.52, 10.34, 13.01], [4.36, 1.47, 13.01], [0.0, 5.9, 13.19], [2.94, 0.0, 13.19], [0.0, 0.0, 13.4], [2.94, 5.9, 13.4], [1.19, 1.45, 15.05], [4.69, 10.35, 15.05], [4.13, 4.45, 15.05], [1.75, 7.35, 15.05], [1.32, 9.95, 15.05], [4.56, 1.86, 15.05], [4.26, 7.76, 15.05], [1.62, 4.04, 15.05], [0.0, 0.0, 16.71], [2.94, 5.9, 16.71], [0.0, 5.9, 16.92], [2.94, 0.0, 16.92], [4.46, 7.37, 17.1], [1.42, 4.43, 17.1], [4.36, 1.47, 17.1], [1.52, 10.34, 17.1], [5.7, 8.99, 17.36], [0.18, 2.82, 17.36], [3.12, 3.09, 17.36], [2.76, 8.72, 17.36], [1.23, 1.52, 19.15], [4.65, 10.28, 19.15], [4.17, 4.38, 19.15], [1.71, 7.42, 19.15], [1.18, 10.69, 19.15], [4.7, 1.11, 19.15], [4.12, 7.01, 19.15], [1.76, 4.79, 19.15], [0.18, 2.82, 20.94], [5.7, 8.99, 20.94], [2.76, 8.72, 20.94], [3.12, 3.09, 20.94], [1.42, 4.43, 21.2], [4.46, 7.37, 21.2], [1.52, 10.34, 21.2], [4.36, 1.47, 21.2], [0.0, 5.9, 21.38], [2.94, 0.0, 21.38], [0.0, 0.0, 21.59], [2.94, 5.9, 21.59], [1.19, 1.45, 23.25], [4.69, 10.35, 23.25], [4.13, 4.45, 23.25], [1.75, 7.35, 23.25], [1.32, 9.95, 23.25], [4.56, 1.86, 23.25], [4.26, 7.76, 23.25], [1.62, 4.04, 23.25], [0.0, 0.0, 24.9], [2.94, 5.9, 24.9], [0.0, 5.9, 25.08], [2.94, 11.8, 25.05], [4.46, 7.37, 25.29], [1.41, 4.43, 25.29], [4.36, 1.47, 25.29], [1.52, 10.34, 25.29], [5.72, 8.98, 25.59], [0.16, 2.83, 25.59], [3.1, 3.07, 25.57], [2.78, 8.74, 25.57], [1.34, 1.59, 27.47], [4.53, 10.2, 27.45], [4.19, 4.3, 27.45], [1.67, 7.51, 27.44], [1.36, 10.64, 27.35], [4.53, 1.15, 27.35], [4.18, 7.07, 27.35], [1.7, 4.74, 27.35], [0.07, 2.92, 29.07], [5.8, 8.9, 29.07], [2.87, 8.81, 29.12], [3.0, 2.97, 29.11], [1.41, 4.48, 29.32], [4.45, 7.33, 29.31], [1.43, 10.37, 29.32], [4.44, 1.42, 29.32], [0.02, 5.92, 29.41], [2.95, 11.79, 29.52], [0.02, 0.02, 29.5], [2.96, 5.88, 29.57], [5.86, 2.94, 54.87], [4.05, 10.39, 54.79], [1.8, 1.39, 54.8], [5.87, 11.79, 53.18], [2.92, 2.94, 53.03], [1.49, 10.26, 51.36], [4.36, 1.52, 51.37], [2.93, 11.79, 49.93], [5.86, 2.94, 49.93], [1.38, 1.39, 48.49], [4.47, 10.39, 48.49], [2.93, 2.94, 46.78], [5.87, 11.79, 46.78], [4.47, 1.38, 45.06], [1.38, 10.39, 45.06], [5.87, 2.94, 43.63], [2.92, 11.79, 43.62], [4.32, 10.24, 42.18], [1.53, 1.54, 42.18], [5.87, 11.79, 40.47], [2.93, 2.93, 40.47], [1.53, 10.24, 38.75], [4.32, 1.54, 38.76], [2.93, 11.79, 37.32], [5.86, 2.94, 37.31], [1.36, 1.36, 35.88], [4.48, 10.42, 35.88], [2.92, 2.93, 34.23], [5.86, 11.79, 34.12], [4.59, 1.57, 32.5], [1.3, 10.24, 32.5], [2.94, 0.0, 31.47], [5.86, 8.84, 54.87], [4.05, 4.49, 54.79], [1.8, 7.29, 54.8], [5.87, 5.89, 53.18], [2.92, 8.84, 53.03], [1.49, 4.35, 51.36], [4.36, 7.42, 51.37], [2.93, 5.89, 49.93], [5.86, 8.84, 49.93], [1.38, 7.29, 48.49], [4.47, 4.49, 48.49], [2.93, 8.84, 46.78], [5.87, 5.89, 46.78], [4.47, 7.28, 45.06], [1.38, 4.49, 45.06], [5.87, 8.84, 43.63], [2.92, 5.89, 43.62], [4.32, 4.34, 42.18], [1.53, 7.44, 42.18], [5.87, 5.89, 40.47], [2.93, 8.84, 40.47], [1.53, 4.33, 38.75], [4.32, 7.44, 38.76], [2.93, 5.89, 37.32], [5.86, 8.84, 37.31], [1.37, 7.26, 35.88], [4.48, 4.51, 35.88], [2.92, 8.83, 34.23], [5.86, 5.89, 34.13], [4.6, 7.48, 32.51], [1.28, 4.34, 32.5], [2.94, 5.9, 31.5]], "relaxed_positions_A": [[0.82, 1.59, 6.57], [4.79, 10.03, 6.91], [3.76, 4.32, 6.57], [1.85, 7.67, 6.91], [1.24, 9.85, 6.87], [4.61, 2.26, 7.04], [4.18, 7.85, 6.87], [1.67, 3.64, 7.03], [0.28, 0.32, 8.46], [3.23, 5.58, 8.47], [0.26, 6.09, 8.7], [3.19, 11.62, 8.7], [4.49, 7.27, 8.84], [1.43, 4.41, 8.97], [4.36, 1.49, 8.97], [1.54, 10.44, 8.84], [5.47, 9.19, 8.98], [0.03, 3.01, 9.48], [2.97, 2.89, 9.48], [2.53, 8.52, 8.98], [1.24, 1.54, 10.96], [4.63, 10.25, 10.97], [4.18, 4.36, 10.96], [1.69, 7.46, 10.97], [1.18, 10.56, 10.9], [4.71, 1.02, 10.98], [4.12, 7.15, 10.9], [1.77, 4.88, 10.98], [0.18, 2.82, 12.74], [5.7, 8.99, 12.74], [2.76, 8.72, 12.74], [3.12, 3.09, 12.74], [1.42, 4.43, 13.01], [4.46, 7.37, 13.01], [1.52, 10.34, 13.01], [4.36, 1.47, 13.01], [0.0, 5.9, 13.19], [2.94, 0.0, 13.19], [0.0, 0.0, 13.4], [2.94, 5.9, 13.4], [1.19, 1.45, 15.05], [4.69, 10.35, 15.05], [4.13, 4.45, 15.05], [1.75, 7.35, 15.05], [1.32, 9.95, 15.05], [4.56, 1.86, 15.05], [4.26, 7.76, 15.05], [1.62, 4.04, 15.05], [0.0, 0.0, 16.71], [2.94, 5.9, 16.71], [0.0, 5.9, 16.92], [2.94, 0.0, 16.92], [4.46, 7.37, 17.1], [1.42, 4.43, 17.1], [4.36, 1.47, 17.1], [1.52, 10.34, 17.1], [5.7, 8.99, 17.36], [0.18, 2.82, 17.36], [3.12, 3.09, 17.36], [2.76, 8.72, 17.36], [1.23, 1.52, 19.15], [4.65, 10.28, 19.15], [4.17, 4.38, 19.15], [1.71, 7.42, 19.15], [1.18, 10.69, 19.15], [4.7, 1.11, 19.15], [4.12, 7.01, 19.15], [1.76, 4.79, 19.15], [0.18, 2.82, 20.94], [5.7, 8.99, 20.94], [2.76, 8.72, 20.94], [3.12, 3.09, 20.94], [1.42, 4.43, 21.2], [4.46, 7.37, 21.2], [1.52, 10.34, 21.2], [4.36, 1.47, 21.2], [0.0, 5.9, 21.38], [2.94, 0.0, 21.38], [0.0, 0.0, 21.59], [2.94, 5.9, 21.59], [1.19, 1.45, 23.25], [4.69, 10.35, 23.25], [4.13, 4.45, 23.25], [1.75, 7.35, 23.25], [1.32, 9.95, 23.25], [4.56, 1.86, 23.25], [4.26, 7.76, 23.25], [1.62, 4.04, 23.25], [0.0, 0.0, 24.9], [2.94, 5.9, 24.9], [0.0, 5.9, 25.08], [2.94, 11.8, 25.06], [4.46, 7.37, 25.28], [1.42, 4.43, 25.28], [4.36, 1.47, 25.28], [1.52, 10.34, 25.28], [5.72, 8.97, 25.6], [0.16, 2.83, 25.6], [3.09, 3.06, 25.58], [2.79, 8.75, 25.58], [1.34, 1.59, 27.43], [4.54, 10.21, 27.42], [4.22, 4.3, 27.44], [1.65, 7.5, 27.44], [1.33, 10.68, 27.34], [4.55, 1.12, 27.34], [4.18, 7.04, 27.35], [1.7, 4.77, 27.35], [0.07, 2.92, 29.05], [5.8, 8.9, 29.05], [2.86, 8.81, 29.13], [3.01, 2.98, 29.12], [1.42, 4.48, 29.3], [4.45, 7.33, 29.3], [1.42, 10.38, 29.31], [4.45, 1.42, 29.31], [0.01, 5.91, 29.44], [2.95, 11.8, 29.57], [0.01, 0.01, 29.57], [2.95, 5.89, 29.63], [5.87, 2.95, 54.92], [4.05, 10.4, 54.84], [1.81, 1.39, 54.84], [5.88, 11.8, 53.23], [2.93, 2.94, 53.07], [1.5, 10.26, 51.41], [4.36, 1.53, 51.41], [2.93, 11.8, 49.98], [5.87, 2.95, 49.98], [1.39, 1.39, 48.54], [4.47, 10.4, 48.54], [2.94, 2.94, 46.83], [5.87, 11.8, 46.83], [4.48, 1.39, 45.11], [1.39, 10.4, 45.11], [5.87, 2.95, 43.67], [2.93, 11.8, 43.67], [4.33, 10.25, 42.23], [1.53, 1.55, 42.23], [5.88, 11.8, 40.52], [2.93, 2.94, 40.52], [1.54, 10.24, 38.8], [4.33, 1.54, 38.8], [2.93, 11.8, 37.37], [5.87, 2.95, 37.36], [1.38, 1.38, 35.94], [4.48, 10.41, 35.94], [2.93, 2.94, 34.26], [5.87, 11.8, 34.21], [4.59, 1.54, 32.55], [1.28, 10.26, 32.55], [2.94, -0.01, 31.5], [5.87, 8.85, 54.92], [4.05, 4.5, 54.84], [1.81, 7.3, 54.84], [5.88, 5.9, 53.23], [2.93, 8.85, 53.07], [1.5, 4.36, 51.41], [4.36, 7.43, 51.41], [2.93, 5.9, 49.98], [5.87, 8.85, 49.98], [1.39, 7.3, 48.54], [4.47, 4.5, 48.54], [2.94, 8.84, 46.83], [5.87, 5.89, 46.83], [4.48, 7.29, 45.11], [1.39, 4.49, 45.11], [5.87, 8.85, 43.67], [2.93, 5.9, 43.67], [4.33, 4.35, 42.23], [1.53, 7.45, 42.23], [5.88, 5.89, 40.52], [2.93, 8.84, 40.52], [1.54, 4.34, 38.8], [4.33, 7.45, 38.8], [2.93, 5.9, 37.37], [5.87, 8.85, 37.36], [1.39, 7.29, 35.95], [4.47, 4.51, 35.95], [2.93, 8.85, 34.26], [5.87, 5.9, 34.23], [4.61, 7.44, 32.56], [1.26, 4.36, 32.56], [2.94, 5.89, 31.55]], "largest_force_eV_per_A": 0.011}, "notes_on_the_results": {"known_limit": "Our DFT code often warns that a k-mesh, which is shifted off Γ, lacks the crystal's symmetry. For 107 bulk crystals with that warning, the HSE06 gaps were within 0.1 eV of VASP's. Its effect on the slabs is untested. ", "warnings": ["Cu₂CdGeTe₄'s bare levels, and so the dipole, are those of its partly filled plane, and may be far from a real surface's. So may the line-up, where the crystals hardly bond.", "Alone, the slab of Cu₂CdGeTe₄ has rearranged, moving an atom of Cu by 1.4 Å. Its bare levels are that slab's, and the work is measured against it."]}, "run_times": ["structure search with the learned potential PET-MAD and D3 (184 atoms): 545 s on 16 vCPUs (AMD EPYC).", "r²SCAN+rVV10 potentials and edges of a bulk crystal in our DFT code, 2 runs (8 to 40 atoms): 7 to 16 s each on 16 vCPUs (AMD EPYC, Intel Xeon).", "HSE06 band edges of a bulk crystal in our DFT code (40 atoms): 50 s on 60 vCPUs (AMD EPYC).", "HSE06 band edges of a bulk crystal in our DFT code (8 atoms): 37 s on 16 vCPUs (AMD EPYC).", "r²SCAN+rVV10 relaxation of a slab in our DFT code, 7 runs (64 to 184 atoms): 123 to 1,840 s each on 16 vCPUs (AMD EPYC, Intel Xeon).", "r²SCAN+rVV10 single point of a slab in our DFT code, 7 runs (64 to 184 atoms): 57 to 484 s each on 16 vCPUs (AMD EPYC, Intel Xeon)."]}